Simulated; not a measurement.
{"series": "Adsorption of water and the alcohols, ROH, on bare Cu₂O(111)", "what_changes": "the group R", "about": "These values are gathered from the members' own records, and the series may have further members that aren't given here. A pair of members is compared in the methods that have both. The methods disagree on it if two put it in opposite orders, each by more than any stated margin, and it's otherwise too close to tell if one is within that margin. Signs are counted likewise. A percentage is null where the mean size is within the margin. Agreement between methods doesn't show that they're right.", "quantities": [{"quantity": "adsorption energy, in eV", "methods_and_checks": ["Plane-wave PAW DFT, with one adsorbate in a periodic slab's cell. A learned potential proposed the poses, r²SCAN+rVV10 relaxed the best, and the other functionals took its lowest structure, which they relaxed again on metals and left as it was elsewhere, so another form may be lower in them. Each value is for the lowest structure found in which the adsorbate stays whole, counted from the clean slab and the free adsorbate, and is negative for binding. A member that reacted in every start, or in effect in its lowest structure, is missing. Reactions weren't searched for and no barrier was calculated, so a member with no remark on a lower product may be only metastable too. Members can also differ in their cell, as each one's coverage shows, and unlike surfaces in their slab's thickness and in how fully they're ended."], "members": [{"member": "H2O", "note": "0.8 per nm²; O bonded to the surface's Cu at 1.94 Å, hydrogen-bonded; counted from another form of the clean slab, 0.12 eV below its first in r²SCAN+rVV10", "r²SCAN+rVV10": -1.04, "rev-vdW-DF2": -0.91, "RPBE-D3": -0.92, "HSE06-D3": -1.07, "ωB97M-V": -1.21}, {"member": "MeOH", "note": "0.8 per nm²; O bonded to the surface's Cu at 1.92 Å, hydrogen-bonded; counted from another form of the clean slab, 0.12 eV below its first in r²SCAN+rVV10", "r²SCAN+rVV10": -1.21, "rev-vdW-DF2": -1.07, "RPBE-D3": -1.09, "HSE06-D3": -1.26, "ωB97M-V": -1.42}, {"member": "EtOH", "note": "0.8 per nm²; O bonded to the surface's Cu at 1.92 Å, hydrogen-bonded; counted from another form of the clean slab, 0.12 eV below its first in r²SCAN+rVV10", "r²SCAN+rVV10": -1.32, "rev-vdW-DF2": -1.15, "RPBE-D3": -1.24, "HSE06-D3": -1.39, "ωB97M-V": -1.52}, {"member": "iPrOH", "note": "0.8 per nm²; O bonded to the surface's Cu at 1.91 Å, hydrogen-bonded; counted from another form of the clean slab, 0.12 eV below its first in r²SCAN+rVV10", "r²SCAN+rVV10": -1.41, "rev-vdW-DF2": -1.23, "RPBE-D3": -1.35, "HSE06-D3": -1.51, "ωB97M-V": -1.63}, {"member": "BuOH", "note": "0.8 per nm²; O bonded to the surface's Cu at 1.92 Å, hydrogen-bonded; counted from another form of the clean slab, 0.11 eV below its first in r²SCAN+rVV10", "r²SCAN+rVV10": -1.51, "rev-vdW-DF2": -1.29, "RPBE-D3": -1.47, "HSE06-D3": -1.61, "ωB97M-V": -1.68}], "agreement": {"margin": 0.05, "all methods": {"on_each_member's_sign": {"agree": 5, "disagree": 0}, "on_each_pair's_order": {"agree": 9, "disagree": 0, "too_close_to_tell": 1}}, "rev-vdW-DF2 against r²SCAN+rVV10": {"on_each_member's_sign": {"agree": 5, "disagree": 0}, "on_each_pair's_order": {"agree": 10, "disagree": 0}, "mean_difference": 0.168, "mean_absolute_difference_as_percent_of_the_mean_size": 12.9, "mean_absolute_difference_in_changes_between_members_as_percent_of_their_mean_size": 19.3}, "RPBE-D3 against r²SCAN+rVV10": {"on_each_member's_sign": {"agree": 5, "disagree": 0}, "on_each_pair's_order": {"agree": 10, "disagree": 0}, "mean_difference": 0.084, "mean_absolute_difference_as_percent_of_the_mean_size": 6.5, "mean_absolute_difference_in_changes_between_members_as_percent_of_their_mean_size": 19.3}, "HSE06-D3 against r²SCAN+rVV10": {"on_each_member's_sign": {"agree": 5, "disagree": 0}, "on_each_pair's_order": {"agree": 10, "disagree": 0}, "mean_difference": -0.07, "mean_absolute_difference_as_percent_of_the_mean_size": 5.4, "mean_absolute_difference_in_changes_between_members_as_percent_of_their_mean_size": 16.7}, "ωB97M-V against r²SCAN+rVV10": {"on_each_member's_sign": {"agree": 5, "disagree": 0}, "on_each_pair's_order": {"agree": 9, "disagree": 0, "too_close_to_tell": 1}, "mean_difference": -0.194, "mean_absolute_difference_as_percent_of_the_mean_size": 14.9, "mean_absolute_difference_in_changes_between_members_as_percent_of_their_mean_size": 12.3}}}]}